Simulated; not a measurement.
{"formula": "Nb2O3", "space_group": "R-3", "property": "quasiparticle band gap", "method": {"name": "G₀W₀ from HSE06, without phonons or spin–orbit coupling, but for the values that name the coupling", "program": "dft", "known_error": "In our tests on 47 oxides of early transition metals, G₀W₀ from r²SCAN was nearly always too wide: by 0.3 eV on average against ten band gaps, and by 1.2 against 37 edges of absorption, and a start from HSE06 adds about 0.25 eV."}, "notes": ["For the gap with spin–orbit coupling, each band edge is moved as the coupling moves it in r²SCAN.", "The DFT code gives the quasiparticle levels, and our own scripts extrapolate them in plane waves and k-points and interpolate them onto a denser mesh of k-points.", "Coordinates of k are in the reciprocal axes of the conventional cell."], "caution": "Some of these results are doubtful; see the notes after them.", "structure": {"cell": {"a": 8.07, "c": 14.524}, "sites": [["Nb", "6c", 0, 0, 0.2218], ["Nb", "18f", 0.0204, 0.2087, 0.4225], ["O", "18f", 0.0228, 0.202, 0.6757], ["O", "18f", 0.0814, 0.2402, 0.1636]], "relaxed_in": "r²SCAN", "starting_structure": "a guess, made by putting other elements into another crystal's structure, and relaxing or resizing it with learned potentials"}, "values": {"band_gap_eV": 0.6, "gap_type": "indirect", "valence_top_at": "Γ", "conduction_bottom_at": "zone-boundary point k = (0, 0.5, 1)", "least_direct_gap_eV": 0.71, "least_direct_gap_at": "near k = (0, 0.07, 0.13)", "numerical_error_eV": 0.07, "quasiparticle_weight_at_valence_top": 0.72, "quasiparticle_weight_at_conduction_bottom": 0.69, "gap_between_the_same_states_in_HSE06_eV": 0.51, "gap_between_the_same_states_with_bare_exchange_eV": 4.5, "band_gap_with_spin_orbit_eV": 0.59, "least_direct_gap_with_spin_orbit_eV": 0.71}, "ground_state": {"method": "r²SCAN", "program": "dft", "energy_above_hull_meV_per_atom": 0, "band_gap_eV": 0.25, "magnetic_order": "none"}, "notes_on_the_results": {"notes": ["In r²SCAN the conduction-band bottom is at a point near k = (0.03, 0.23, 0.6), where G₀W₀'s band is too near its own bottom to tell which is lower.", "On 27 k-points, with the screening and the empty bands cut off at 100 eV, G₀W₀'s gap is an unconverged 0.58 eV. Extrapolating the mesh, from 9 and 27 points, changes that by −0.04 eV. Extrapolating the basis, by runs with harder PAW files and cutoffs of up to 260 eV on a coarser mesh, and by a remainder that is fitted to higher cutoffs in small cells, changes it by +0.07 eV. An edge lies between the mesh's points, where the correction is interpolated. The numerical error is about ±0.07 eV, mostly from the basis.", "Spin–orbit coupling changes r²SCAN's gap by under 0.02 eV."]}, "run_times": {"this_property": ["G₀W₀@HSE06 quasiparticle energies with their ground state, 2 runs (20 atoms, 708 bands, 100 eV screening cutoff): 32 s (4 k-points) and 53 s (9 k-points) on 4 vCPUs (AMD EPYC).", "G₀W₀@HSE06 quasiparticle energies with their ground state, 4 runs (20 atoms): from 32 s (4 k-points, 755 bands, 105 eV screening cutoff) to 95 s (4 k-points, 2,687 bands, 260 eV screening cutoff) on 16 vCPUs (AMD EPYC), summing to 3.5 min.", "r²SCAN single point with band energies, 2 runs (20 atoms, 80 k-points): 10 s (bands at 2 k-points) and 13 s (bands at 5 k-points) on 4 vCPUs (AMD EPYC).", "r²SCAN+SOC single point with band energies (20 atoms, 4×4×4 k-mesh, with a search for the band edges over many further k-points): 27 s on 16 vCPUs (AMD EPYC).", "Together these used 71 vCPU-minutes."]}}